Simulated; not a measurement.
{"formula": "Cs2EuP4O12", "space_group": "I-4", "property": "magnetic ground state among collinear orders", "method": {"name": "r²SCAN", "program": "dft", "known_error": "On compounds whose moments are Eu's in our tests, it told rightly whether a magnet has a net moment or is an antiferromagnet in 40 of 65, gave a net moment to 25 of the 51 antiferromagnets, and gave moments to all 6 that have no magnetic order. Its competing phases and elements may have used any of our builds. Put on one zero, their energies agreed within 0.13 meV per atom in nine of ten, but about one magnetic run in fifty ended in another state."}, "notes": ["The moments are spins alone, and a site's is that within a sphere whose radius is about 0.4 of its atom's shortest bond.", "r²SCAN can make the volume of a compound of divalent Eu 5% too small.", "r²SCAN puts europium's filled 4f states too high, so the real gap may be much wider than r²SCAN's."], "caution": "Some of these results are doubtful; see the notes after them.", "values": {"magnetic_order": "ferromagnetic", "kind_of_order_is_decided_in_this_method": false, "net_moment_μB_per_formula_unit": 7.0, "magnetisation_T": 0.25, "site_moments_μB": {"Eu": 6.82}, "list_of_orders": [{"order": "parallel spins", "energy_meV_per_magnetic_atom": 0}, {"order": "spins opposed in half of the Eu–Eu pairs at 7.64 Å", "energy_meV_per_magnetic_atom": 0.2}, {"order": "spins opposed in all of the Eu–Eu pairs at 7.64 Å", "energy_meV_per_magnetic_atom": 0.2}]}, "structure": {"cell": {"a": 7.819, "c": 10.532}, "sites": [["Cs", "4e", 0, 0, 0.1742], ["Eu", "2c", 0, 0.5, 0.25], ["P", "8g", 0.1594, 0.205, 0.5245], ["O", "8g", 0.0397, 0.8147, 0.5659], ["O", "8g", 0.1413, 0.6804, 0.0565], ["O", "8g", 0.183, 0.7406, 0.3561]], "relaxed_in": "r²SCAN", "starting_structure": "a guess, made by putting other elements into another crystal's structure, and relaxing or resizing it with learned potentials"}, "ground_state": {"method": "r²SCAN", "program": "dft", "energy_above_hull_meV_per_atom": 18}, "notes_on_the_results": {"notes": ["By their coarse meshes of k-points, the list's energies can be several meV off.", "The magnetic order is undecided, since the lowest states are too close to rank with confidence. One of them has opposed spins and no net moment, and the values are for another. The spins lie 7.6 Å or more apart and hardly couple, so they would be paramagnetic at all but the lowest temperatures.", "This is the lowest state found from three collinear starts. The list's distances and energies, per Eu, are from rougher runs with fewer k-points, on the structure relaxed from parallel spins. With the full k-points, and relaxed only where that promised a gain, the best other state lies 0.2 meV per Eu higher."]}}